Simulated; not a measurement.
{"series": "The 180° wall on (100), with the tetragonal pattern reversed and the polar layers in register, moving so that the threefold oxygens pass through the cations' plane, into the next tetrahedron along c, with Ta in place of a cation, with a charge of +1, at (0, 0, 0) of the non-polar parent's cell, in a supercell of 192 sites", "what_changes": "the crystal", "about": "These values are gathered from the members' own records, and the series may have further members that aren't given here. A pair of members is compared in the methods that have both. The methods disagree on it if two put it in opposite orders, each by more than any stated margin, and it's otherwise too close to tell if one is within that margin. Signs are counted likewise. A percentage is null where the mean size is within the margin. Agreement between methods doesn't show that they're right.", "quantities": [{"quantity": "the defect's binding energy to the wall, in eV", "methods_and_checks": ["Plane-wave PAW DFT at 0 K in the DFT code. The structures are r²SCAN+rVV10's, and the other methods are single points on those, scaled to their own lattices. No measured binding energy was found. In cells of 1.5 to 2.25 times the area, those of 54 cases in wurtzites changed on average by 7% of their mean size (one more took another form), three in PbTiO₃ by 27% and nine in HfO₂ by 23%."], "members": [{"member": "HfO₂", "r²SCAN+rVV10": 0.073, "r²SCAN": 0.076, "PBEsol": 0.075, "LDA": 0.075, "HSE06": 0.079}, {"member": "Hf₀.₅Zr₀.₅O₂ (ordered, in planes that alternate along c)", "r²SCAN+rVV10": 0.078, "r²SCAN": 0.082, "PBEsol": 0.077, "LDA": 0.077, "HSE06": 0.084}], "agreement": {"margin": 0.02, "all methods": {"on_each_member's_sign": {"agree": 2, "disagree": 0}, "on_each_pair's_order": {"agree": 0, "disagree": 0, "too_close_to_tell": 1}}, "r²SCAN against r²SCAN+rVV10": {"on_each_member's_sign": {"agree": 2, "disagree": 0}, "on_each_pair's_order": {"agree": 0, "disagree": 0, "too_close_to_tell": 1}, "mean_difference": 0.0035, "mean_absolute_difference_as_percent_of_the_mean_size": 4.6, "mean_absolute_difference_in_changes_between_members_as_percent_of_their_mean_size": null}, "PBEsol against r²SCAN+rVV10": {"on_each_member's_sign": {"agree": 2, "disagree": 0}, "on_each_pair's_order": {"agree": 0, "disagree": 0, "too_close_to_tell": 1}, "mean_difference": 0.0005, "mean_absolute_difference_as_percent_of_the_mean_size": 2.0, "mean_absolute_difference_in_changes_between_members_as_percent_of_their_mean_size": null}, "LDA against r²SCAN+rVV10": {"on_each_member's_sign": {"agree": 2, "disagree": 0}, "on_each_pair's_order": {"agree": 0, "disagree": 0, "too_close_to_tell": 1}, "mean_difference": 0.0005, "mean_absolute_difference_as_percent_of_the_mean_size": 2.0, "mean_absolute_difference_in_changes_between_members_as_percent_of_their_mean_size": null}, "HSE06 against r²SCAN+rVV10": {"on_each_member's_sign": {"agree": 2, "disagree": 0}, "on_each_pair's_order": {"agree": 0, "disagree": 0, "too_close_to_tell": 1}, "mean_difference": 0.006, "mean_absolute_difference_as_percent_of_the_mean_size": 7.9, "mean_absolute_difference_in_changes_between_members_as_percent_of_their_mean_size": null}}}, {"quantity": "the barrier of the step through the defect, as the mean of its two directions, less the clean wall's, in eV", "methods_and_checks": ["Plane-wave PAW DFT at 0 K in the DFT code. The structures are r²SCAN+rVV10's, and the other methods are single points on those, scaled to their own lattices. These barriers are for a periodic cell, and none has been checked against a measurement. In AlN eight defects' effects on one changed by 100% of their mean size, on average, in a cell of twice the area."], "members": [{"member": "HfO₂", "note": "Band 4 has a well on its way. Between its images the highest climbs, upwards and downwards, are 0.07 and 0.07 eV in r²SCAN+rVV10, while the other values count only its top and its ends.", "r²SCAN+rVV10": 0.096, "r²SCAN": 0.094, "PBEsol": 0.072, "LDA": 0.066, "HSE06": 0.094}, {"member": "Hf₀.₅Zr₀.₅O₂ (ordered, in planes that alternate along c)", "r²SCAN+rVV10": 0.097, "r²SCAN": 0.095, "PBEsol": 0.069, "LDA": 0.059, "HSE06": 0.094}], "agreement": {"margin": 0.02, "all methods": {"on_each_member's_sign": {"agree": 2, "disagree": 0}, "on_each_pair's_order": {"agree": 0, "disagree": 0, "too_close_to_tell": 1}}, "r²SCAN against r²SCAN+rVV10": {"on_each_member's_sign": {"agree": 2, "disagree": 0}, "on_each_pair's_order": {"agree": 0, "disagree": 0, "too_close_to_tell": 1}, "mean_difference": -0.002, "mean_absolute_difference_as_percent_of_the_mean_size": 2.1, "mean_absolute_difference_in_changes_between_members_as_percent_of_their_mean_size": null}, "PBEsol against r²SCAN+rVV10": {"on_each_member's_sign": {"agree": 2, "disagree": 0}, "on_each_pair's_order": {"agree": 0, "disagree": 0, "too_close_to_tell": 1}, "mean_difference": -0.026, "mean_absolute_difference_as_percent_of_the_mean_size": 26.9, "mean_absolute_difference_in_changes_between_members_as_percent_of_their_mean_size": null}, "LDA against r²SCAN+rVV10": {"on_each_member's_sign": {"agree": 2, "disagree": 0}, "on_each_pair's_order": {"agree": 0, "disagree": 0, "too_close_to_tell": 1}, "mean_difference": -0.034, "mean_absolute_difference_as_percent_of_the_mean_size": 35.2, "mean_absolute_difference_in_changes_between_members_as_percent_of_their_mean_size": null}, "HSE06 against r²SCAN+rVV10": {"on_each_member's_sign": {"agree": 2, "disagree": 0}, "on_each_pair's_order": {"agree": 0, "disagree": 0, "too_close_to_tell": 1}, "mean_difference": -0.0025, "mean_absolute_difference_as_percent_of_the_mean_size": 2.6, "mean_absolute_difference_in_changes_between_members_as_percent_of_their_mean_size": null}}}, {"quantity": "the highest climb to pass the defect, in the harder direction, less the clean wall's barrier, in eV", "methods_and_checks": ["Plane-wave PAW DFT at 0 K in the DFT code. The structures are r²SCAN+rVV10's, and the other methods are single points on those, scaled to their own lattices. These barriers are for a periodic cell, and none has been checked against a measurement. In AlN eight defects' effects on one changed by 100% of their mean size, on average, in a cell of twice the area."], "members": [{"member": "HfO₂", "note": "Band 4 has a well on its way. Between its images the highest climbs, upwards and downwards, are 0.07 and 0.07 eV in r²SCAN+rVV10, while the other values count only its top and its ends.", "r²SCAN+rVV10": 0.132, "r²SCAN": 0.131, "PBEsol": 0.111, "LDA": 0.108, "HSE06": 0.13}, {"member": "Hf₀.₅Zr₀.₅O₂ (ordered, in planes that alternate along c)", "r²SCAN+rVV10": 0.13, "r²SCAN": 0.128, "PBEsol": 0.106, "LDA": 0.098, "HSE06": 0.129}], "agreement": {"margin": 0.02, "all methods": {"on_each_member's_sign": {"agree": 2, "disagree": 0}, "on_each_pair's_order": {"agree": 0, "disagree": 0, "too_close_to_tell": 1}}, "r²SCAN against r²SCAN+rVV10": {"on_each_member's_sign": {"agree": 2, "disagree": 0}, "on_each_pair's_order": {"agree": 0, "disagree": 0, "too_close_to_tell": 1}, "mean_difference": -0.0015, "mean_absolute_difference_as_percent_of_the_mean_size": 1.1, "mean_absolute_difference_in_changes_between_members_as_percent_of_their_mean_size": null}, "PBEsol against r²SCAN+rVV10": {"on_each_member's_sign": {"agree": 2, "disagree": 0}, "on_each_pair's_order": {"agree": 0, "disagree": 0, "too_close_to_tell": 1}, "mean_difference": -0.0225, "mean_absolute_difference_as_percent_of_the_mean_size": 17.2, "mean_absolute_difference_in_changes_between_members_as_percent_of_their_mean_size": null}, "LDA against r²SCAN+rVV10": {"on_each_member's_sign": {"agree": 2, "disagree": 0}, "on_each_pair's_order": {"agree": 0, "disagree": 0, "too_close_to_tell": 1}, "mean_difference": -0.028, "mean_absolute_difference_as_percent_of_the_mean_size": 21.4, "mean_absolute_difference_in_changes_between_members_as_percent_of_their_mean_size": null}, "HSE06 against r²SCAN+rVV10": {"on_each_member's_sign": {"agree": 2, "disagree": 0}, "on_each_pair's_order": {"agree": 0, "disagree": 0, "too_close_to_tell": 1}, "mean_difference": -0.0015, "mean_absolute_difference_as_percent_of_the_mean_size": 1.1, "mean_absolute_difference_in_changes_between_members_as_percent_of_their_mean_size": null}}}]}